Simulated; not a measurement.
{"formula": "LiBePO4", "space_group": "R3", "property": "orbital make-up of the electronic states", "method": {"name": "r²SCAN, with Löwdin's projections of the states", "program": "our DFT code", "known_error": "In our tests on 61 crystals, our DFT code and VASP agreed within 0.05 eV on a centre and 1 point on a share nine times in ten, but another choice of orbitals often changes a share by 10 to 60% of itself, and typically moves a centre by 0.1 eV, or by 0.3 for an early metal's d and 0.7 for a metal's p."}, "notes": ["Our DFT code projects the states on free atoms' orbitals, made orthogonal by Löwdin's method, and our own script averages over energy, so counts and shares are approximate.", "A shell's centre is the mean energy of the middle 80% of its filled states, over all its element's atoms, and its marks are the means around their 10% and 90% points. Its count includes its share of the bonds, so a formally empty shell has one too.", "What a shell has below the lowest energy that is counted, as in the 2s bands of N, O and F, is left out, so its count can be short.", "Energies are from the valence-band top, and states are counted down to −12 eV. A shell may have gaps between its marks, so its centre is a mean and needn't be a level. Weight in a distant band can pull a mark far out, and the centre too.", "The shares of the highest filled and the lowest empty state are means over any states that are degenerate with them. Those within 0.3 eV can differ, since a flatter band nearby can outweigh that state.", "The remaining notes are on the crystal's structure and ground state.", "The gap in r²SCAN is typically 20 to 30% too narrow, by our tests."], "caution": "Some of these results are doubtful; see the notes after them.", "structure": {"cell": {"a": 12.862, "c": 8.535}, "sites": [["Li", "9b", 0.0147, 0.207, 0], ["Li", "9b", 0.1421, 0.6856, 0.1576], ["Be", "9b", 0.0048, 0.203, 0.6648], ["Be", "9b", 0.1389, 0.6863, 0.83], ["P", "9b", 0.019, 0.2148, 0.3313], ["P", "9b", 0.1337, 0.67, 0.4961], ["O", "9b", 0.001, 0.3495, 0.9975], ["O", "9b", 0.0075, 0.6554, 0.4978], ["O", "9b", 0.0605, 0.1956, 0.4931], ["O", "9b", 0.0915, 0.2123, 0.8069], ["O", "9b", 0.1027, 0.2184, 0.2], ["O", "9b", 0.1934, 0.1364, 0.987], ["O", "9b", 0.2072, 0.7513, 0.3603], ["O", "9b", 0.218, 0.1085, 0.3012]], "relaxed_in": "r²SCAN", "starting_structure": "a guess, made by putting other elements into another crystal's structure, and relaxing or resizing it with learned potentials"}, "values": {"filled_shells": {"P 3p": {"electrons_per_atom": 1.1, "centre_eV": -5.19, "lower_mark_eV": -6.2, "upper_mark_eV": -2.7}, "O 2p": {"electrons_per_atom": 5.1, "centre_eV": -2.72, "lower_mark_eV": -6.3, "upper_mark_eV": -0.4}}, "shares_within_0.3_eV_of_the_valence_band_top_percent": {"O 2p": 98, "the rest": 2}, "shares_within_0.3_eV_of_the_conduction_band_bottom_percent": {"O 2p": 3, "P 3p": 1, "the rest": 96}, "shares_of_the_highest_filled_state_percent": {"O 2p": 98, "the rest": 1}, "shares_of_the_lowest_empty_state_percent": {"O 2p": 1, "P 3p": 1, "the rest": 98}}, "ground_state": {"method": "r²SCAN", "program": "our DFT code", "energy_above_hull_meV_per_atom": 0, "magnetic_order": "none"}, "notes_on_the_results": {"notes": ["The rest of the states lies in shells that aren't named, such as most elements' outer s, or in no orbital, as between the atoms. At the conduction-band bottom it is so large that the named shells are a poor description. Most metals' empty p shells aren't projected on, so their neighbours' counts and shares take in part of that weight."]}, "run_times": {"this_property": ["Our DFT code, r²SCAN single point with density of states (42 atoms, 4×4×4 k-mesh, 8×8×8 k-mesh for the density of states): 2.7 min on 16 vCPUs (Intel Xeon)."]}}